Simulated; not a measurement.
{"formula": "RbPaPo3", "space_group": "P6_3/mmc", "property": "orbital make-up of the electronic states", "method": {"name": "r²SCAN+rVV10, with Löwdin's projections of the states", "program": "our DFT code", "known_error": "In our tests on 61 crystals, our DFT code and VASP agreed within 0.05 eV on a centre and 1 point on a share nine times in ten, but another choice of orbitals often changes a share by 10 to 60% of itself, and typically moves a centre by 0.1 eV, or by 0.3 for an early metal's d and 0.7 for a metal's p."}, "notes": ["Our DFT code projects the states on free atoms' orbitals, made orthogonal by Löwdin's method, and our own script averages over energy, so counts and shares are approximate.", "A shell's centre is the mean energy of the middle 80% of its filled states, over all its element's atoms, and its marks are the means around their 10% and 90% points. Its count includes its share of the bonds, so a formally empty shell has one too.", "Energies are from the Fermi level, and states are counted down to −12 eV, or −17 for Rb 4p, Pa 6d and Po 6p. A shell may have gaps between its marks, so its centre is a mean and needn't be a level. Weight in a distant band can pull a mark far out, and the centre too.", "In reality the 5f states of Pa are much changed by spin–orbit coupling and by correlation, which are left out, so their figures are only a rough guide.", "Densities of states are of both spins, and are converged to about 5%, except beside narrow peaks and in dips. Those at the Fermi level are averaged over about 0.1 eV, so beside a steep edge they take in its tail.", "The empty d shell of Rb isn't projected on, though those of Ca, Sr and Ba are. So the other atoms' figures take in part of that weight, and can read up to about a fifth higher than they would beside one of those three.", "The rest of the states lies in shells that aren't named, such as most elements' outer s, or in no orbital, as between the atoms. Most metals' empty p shells aren't projected on, so their neighbours' counts and shares take in part of that weight.", "The d shell of Pa is wide enough to take in part of the neighbours' states, so its weight in the filled states and at the Fermi level can be too high.", "These states are calculated without spin–orbit coupling, which would split Po 6p and Rb 4p.", "The remaining notes are on the crystal's structure and ground state.", "Nearly all the compounds of Po from which the hull is built are copies of like elements' compounds, so a missing competing phase is likelier than usual.", "Few compounds of Pa have been made, so a missing competing phase is likelier than usual.", "DFT can miss strong correlation in the 5f bands of protactinium, so the real states at the Fermi level may be quite different.", "The ground state's two gaps alone don't show whether spin–orbit coupling has inverted the bands."], "caution": "Some of these results are doubtful; see the notes after them.", "values": {"filled_shells": {"Rb 4p": {"electrons_per_atom": 6.0, "centre_eV": -12.01, "lower_mark_eV": -12.1, "upper_mark_eV": -12.0}, "Pa 6d": {"electrons_per_atom": 2.9, "centre_eV": -3.25, "lower_mark_eV": -10.7, "upper_mark_eV": -1.5}, "Pa 5f": {"electrons_per_atom": 1.7, "centre_eV": -1.35, "lower_mark_eV": -2.4, "upper_mark_eV": -0.8}, "Po 6p": {"electrons_per_atom": 4.3, "centre_eV": -2.22, "lower_mark_eV": -3.5, "upper_mark_eV": -1.0}}, "states_at_the_fermi_level_per_eV_per_atom": 0.17, "mean_states_per_eV_per_atom_in_ranges_from_the_fermi_level": {"−1.5 to 0 eV": 0.66, "−0.3 to 0 eV": 0.07, "0 to 0.3 eV": 1.22, "0 to 1.5 eV": 1.83}, "shares_at_the_fermi_level_percent": {"Pa 5f": 60, "Pa 6d": 25, "Po 6p": 13, "the rest": 2}, "states_at_the_fermi_level_per_eV_per_atom_of_its_element": {"Pa 6d": 0.21, "Pa 5f": 0.5, "Po 6p": 0.037}}, "structure": {"cell": {"a": 8.151, "c": 7.515}, "sites": [["Rb", "2c", "1/3", "2/3", 0.25], ["Pa", "2a", 0, 0, 0], ["Po", "6h", 0.8257, 0.6514, 0.25]], "relaxed_in": "r²SCAN+rVV10", "starting_structure": "a guess, made by putting other elements into another crystal's structure, with its cell estimated from like compounds, by learned potentials and a fit to DFT's volumes"}, "ground_state": {"method": "r²SCAN+rVV10", "program": "our DFT code", "energy_above_hull_meV_per_atom": 54, "magnetic_order": "none"}, "notes_on_the_results": {"notes": ["Averaged over about 0.1 eV, the curve that gives the ranges' means has 0.302 at its own Fermi level, so the figures at the Fermi level depend much on how the states are smeared and sampled.", "Within 1.5 eV of the Fermi level the density of states, per eV and atom and averaged over about 0.1 eV, is highest (5.25) at +0.55 eV. It stays above half of that from +0.43 to +0.88 eV. Within 1.5 eV of the Fermi level it is lowest (0.068) at −0.15 eV.", "The remaining notes are on the crystal's structure and ground state.", "The ground state's bands, in r²SCAN+rVV10, touch or overlap only slightly, and that functional can close a real gap."]}, "run_times": {"this_property": ["Our DFT code, r²SCAN+rVV10 single point with density of states (10 atoms, 5×5×5 k-mesh, 900-point k-mesh for the density of states): 50 s on 16 vCPUs (Intel Xeon)."]}}